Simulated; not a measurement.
{"series": "Core-level shifts of the host's atoms around a guest on a site of Mg next to Na on a site of Mg in rock-salt MgO", "what_changes": "the guest and the charge, and with them at times the shape or the kind of site", "about": "These values are gathered from the members' own records, and the series may have further members that aren't given here. A pair of members is compared in the methods that have both. The methods disagree on it if two put it in opposite orders, each by more than any stated margin, and it's otherwise too close to tell if one is within that margin. Signs are counted likewise. A percentage is null where the mean size is within the margin. Agreement between methods doesn't show that they're right.", "quantities": [{"quantity": "the O 1s shift of any O that is bonded to H, or else of the defect's own O, or else of the one whose bonds it changes most, or if our count of bonds finds none, of the one within 5.5 Å that has the largest initial-state shift, against its own site in the perfect crystal (or, if it's on none, the mean of the sites), in eV", "methods_and_checks": ["Each is a ΔSCF shift in VASP, with a whole core hole, on r²SCAN's structure in a cell of 160 sites, and is positive for a higher binding energy. A small v is a vacancy. This method missed its lab check: r²SCAN's shifts of hosts' atoms were a mean 56% off those measured for the same bonds at surfaces, at interfaces and in films, mostly too large at charged defects and too small at neutral ones, and its shifts of guests were 89% off. That of Si–H in silicon had the wrong sign, and no metal's line was checked."], "members": [{"member": "Al_Mg–Na_Mg(0)", "note": "The O is on or near a site of its own, 1.9 Å from the nearest part of the defect, and has 1 Al at 1.94 Å, 4 Mg at 2.02 to 2.27 Å and 1 Na at 2.22 Å. Another O's initial-state shift in r²SCAN is the other way, -0.53 eV against this one's +0.00.", "r²SCAN": 0.02, "HSE06": 0.02, "PBEsol": 0.01}, {"member": "B_Mg–Na_Mg(0)", "note": "The O is on or near a site of its own, 1.4 Å from the nearest part of the defect, and has 1 B at 1.40 Å, 3 Mg at 2.14 to 2.25 Å and 1 Na at 2.24 Å.", "r²SCAN": 1.63, "HSE06": 1.64, "PBEsol": 1.53}, {"member": "Ga_Mg–Na_Mg(0)", "note": "The O is on or near a site of its own, 2.0 Å from the nearest part of the defect, and has 1 Ga at 2.00 Å, 4 Mg at 2.02 to 2.20 Å and 1 Na at 2.22 Å. Another O's initial-state shift in r²SCAN is the other way, -0.52 eV against this one's +0.24.", "r²SCAN": 0.04, "HSE06": 0.06, "PBEsol": 0.04}], "agreement": {"margin": 0.1, "all methods": {"on_each_member's_sign": {"agree": 1, "disagree": 0, "too_close_to_tell": 2}, "on_each_pair's_order": {"agree": 2, "disagree": 0, "too_close_to_tell": 1}}, "HSE06 against r²SCAN": {"on_each_member's_sign": {"agree": 1, "disagree": 0, "too_close_to_tell": 2}, "on_each_pair's_order": {"agree": 2, "disagree": 0, "too_close_to_tell": 1}, "mean_difference": 0.01, "mean_absolute_difference_as_percent_of_the_mean_size": 1.8, "mean_absolute_difference_in_changes_between_members_as_percent_of_their_mean_size": 1.2}, "PBEsol against r²SCAN": {"on_each_member's_sign": {"agree": 1, "disagree": 0, "too_close_to_tell": 2}, "on_each_pair's_order": {"agree": 2, "disagree": 0, "too_close_to_tell": 1}, "mean_difference": -0.0367, "mean_absolute_difference_as_percent_of_the_mean_size": 6.5, "mean_absolute_difference_in_changes_between_members_as_percent_of_their_mean_size": 6.2}}}]}